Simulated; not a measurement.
{"material": "Pm-3m TbHg(100) on Fd-3m ZnAl₂O₄(100)", "family": "metals on semiconductors and insulators", "design": {"substrate": "ZnAl2O4", "film": "TbHg", "fit": 1}, "method": "One abrupt interface between two stoichiometric slabs in vacuum, at 0 K, with the film strained to the substrate. Indices are on the axes of each space group's standard setting. Each crystal was relaxed beforehand in r²SCAN+rVV10 in VASP. The learned potential PET-MAD ranked its faces and endings, and with D3 chose the arrangement, and but for magnetic metals and some other magnets set the film's thinning and inner displacements and each slab's far face, which DFT holds as they are. r²SCAN+rVV10 in our DFT code (PAW, 480 eV, dipole correction) relaxed up to 6 Å on each side of the interface, and the same atoms of each slab alone, for up to three pairs of endings. The values are those of the pair with the highest work of separation less the cost of its two cuts, which is the potential's less what the bare slabs gain in DFT. Band edges are those of the unstrained bulk crystals in HSE06, plus any spin–orbit shift from r²SCAN in VASP, lined up by the atoms' potentials in each slab's middle, and followed to the interface along any field there.", "check_against_measurements": {"summary": "The barriers were compared with published measurements on 249 pairs, whatever face was measured and with a pair's two barriers related by its measured gap, and were 0.45 eV off for electrons and 0.53 for holes (root mean square), with the largest misses on wide gaps. Their differences between two substrates under one metal beat predicting none, though for electrons only narrowly without the gaps of over 5 eV, but those between two metals on one substrate didn't: they were 0.44 eV off against 0.38, though 70% of those measured at 0.2 eV or more had the right sign. The works were compared with those of 62 pairs, mostly from liquid drops on ceramics or glass and then raised by 28% (the median by which the solid metals' calculated surface energies exceed their liquids' measured surface tensions), and were 0.76 J/m² too high on average, most of all on nitrides, SiC and diamond, and their differences were worse than predicting none (1.04 against 0.54 J/m²). The dipole is unchecked. Where two metals' barriers were calculated to differ by 0.65 eV or more, the measured difference was typically a third of that, so a ranking of metals is the calculation's, and may not hold in real contacts. The 25 electron barriers that were calculated at 0.6 eV or less, with 1.5 eV or more for holes, were 0.5 eV too low on average. About a fifth of the library was added after this comparison: most of its magnets, ordered alloys and semimetals, every crystal of over 24 atoms, and those with Pr, Nd or a noble gas. Eleven electron barriers with those metals, seven of them Cr's, were then 0.77 eV off, or 0.43 without Cr on BN, which was 2.2 eV too low. Three more were stopped unfinished.", "properties": {"electron barrier": {"bar": "missed, with an error in a change of substrate of 0.63 eV, against a bar of 0.40 and 1.31 for predicting no change", "least_change_taken_as_resolved": "0.65 eV"}, "hole barrier": {"bar": "missed, with an error in a change of substrate of 0.80 eV, against a bar of 0.40 and 1.71 for predicting no change", "least_change_taken_as_resolved": "0.8 eV"}}, "failed": {"a barrier's change between two metals on one substrate": "an error of 0.44 eV, against a bar of 0.40 and 0.38 for predicting no change", "work of separation": "an error in a change of 1.04 J/m², against a bar of 0.45 and 0.54 for predicting no change"}}, "known_limit": "Against measurements of liquid metals on crystals with a gap, this method's works of separation did worse than predicting no change. They are those of ideal, clean faces, and can be many times the measured ones, above all on diamond, SiC and nitrides. Where our DFT code holds a lanthanide's 4f shell in the core, it uses pslibrary's PAW files with an added f projector. That projector was set by agreement with VASP, so a repeat in VASP isn't wholly independent. Our DFT code often warns that a k-mesh, which is shifted off Γ, lacks the crystal's symmetry. For 107 bulk crystals with that warning, the HSE06 gaps were within 0.1 eV of VASP's. Its effect on the slabs is untested.", "warnings": ["The 4f electrons of Tb are held in the core, as for a trivalent atom, by pslibrary's PAW files with an added f projector that was set by agreement with VASP.", "Nothing tests how far the two crystals would react in time, or whether this interface could be grown. Other faces, endings or oxygen contents can give very different values."], "caution": "Some of these results are doubtful; see the notes after them.", "substrate": {"formula": "ZnAl2O4", "space_group": "Fd-3m", "lattice_lengths_A": [8.061, 8.061, 8.061], "face": "(100)", "cells_in_the_ending": 1, "outer_planes_before_relaxing": "AlO₂, Zn at 1.1 Å, Al₂O₄ at 2.1 Å (the cut goes through a plane of Al₂O₄, and leaves it partly filled, with AlO₂)", "on_the_relaxed_bare_face": "each element's outermost atom lies at a depth of 0.0 Å for O, 0.6 Å for Al and 0.6 Å for Zn", "hse06_gap_eV": 6.04, "r2scan_rvv10_gap_without_spin_orbit_coupling_eV": 4.76, "spin_orbit_coupling_included": true, "bare_ionisation_energy_eV": 9.71, "bare_electron_affinity_eV": 3.67}, "film": {"formula": "TbHg", "space_group": "Pm-3m", "lattice_lengths_A": [3.695, 3.695, 3.695], "face": "(100)", "cells_in_the_ending": 1, "outer_planes_before_relaxing": "Tb, Hg at 1.8 Å", "on_the_relaxed_bare_face": "each element's outermost atom lies at a depth of 0.0 Å for Tb and 1.7 Å for Hg", "note": "The lattice lengths are the unstrained crystal's, and the bare levels the strained film's.", "bare_work_function_eV": 3.34}, "fit": "5 cells of TbHg(100) on 2 of ZnAl₂O₄(100), with [02-1] along [001], in 65.0 Å² and 166 atoms; the film is strained by −2.4% and −2.4% in the plane and +3.1% along its normal", "values": {"electron_barrier_eV": 2.24, "hole_barrier_eV": 3.8, "work_of_separation_J_per_m2": 4.01, "shortest_distance_across_A": 2.19, "interface_dipole_eV": -2.57}, "standard_errors": {}, "definitions": {"electron_barrier_eV": "The substrate's conduction edge less the Fermi level.", "hole_barrier_eV": "The Fermi level less the substrate's valence edge.", "work_of_separation_J_per_m2": "The energy to part the interface into two relaxed slabs, with the film still strained.", "shortest_distance_across_A": "The shortest distance between an atom of the substrate and one of the film.", "interface_dipole_eV": "How far joining raises the film's levels against the substrate's, from where a common vacuum level puts them."}, "search": ["the learned potential PET-MAD, with D3's dispersion, relaxed 48 placings of 4 pairs of endings, and has a work of separation of 3.84 J/m² for this one", "ZnAl₂O₄ ends, before relaxing and in one cell of its face, in AlO₂, Zn at 1.1 Å, Al₂O₄ at 2.1 Å (the cut goes through a plane of Al₂O₄, and leaves it partly filled, with AlO₂)", "TbHg ends, before relaxing and in one cell of its face, in Tb, Hg at 1.8 Å", "the potential has no spin, and was given Y in place of Tb"], "other_endings": ["in the same DFT with ZnAl₂O₄ ending in another arrangement of the same planes, which ranks 1.17 J/m² behind: electron barrier 0.81 eV, hole barrier 5.23 eV, dipole −1.11 eV and work of separation 2.80 J/m², with a bare ionisation energy of 9.68 eV for ZnAl₂O₄ and Tb–O nearest across (its joined cell's furthest atom, of Tb, moved 0.90 Å; less sure, for a rearranged bare slab)"], "bonding": "shortest distance across 2.19 Å (Tb–O, the film's atom first); contacts within 1.17 times their covalent radii and 0.7 Å of both atoms' shortest: Tb–O 15.4 per nm² at 2.19–2.71 Å, Tb–Zn 3.1 per nm² at 2.82–2.96 Å, Tb–Al 1.5 per nm² at 3.01 Å", "structure": {"cell_A": [[5.7, 5.7, 0.0], [-5.7, 5.7, 0.0], [0.0, 0.0, 48.0]], "symbols": "O Al O Zn O O Al Al O O Zn O O Al Al O O Zn O O Al Al O O Zn O O Al Al O O Zn O O Al Al O O Zn O O Al Al O O Zn O O Al Al O O Zn O O Al Al O O Zn O Al O O Al O Zn O O Al Al O O Zn O O Al Al O O Zn O O Al Al O O Zn O O Al Al O O Zn O O Al Al O O Zn O O Al Al O O Zn O O Al Al O O Zn O O Al Al O O Zn O Al O Hg Tb Hg Tb Hg Tb Hg Tb Hg Tb Hg Tb Hg Tb Hg Tb Hg Tb Hg Tb Hg Tb Hg Tb Hg Tb Hg Tb Hg Tb Hg Tb Hg Tb Hg Tb Hg Tb Hg Tb", "substrate_atoms": 126, "positions_from_the_learned_potential_A": [[1.22, 3.28, 7.43], [-0.11, 4.09, 8.01], [4.2, 5.04, 7.93], [2.37, 2.9, 8.82], [-0.05, 1.14, 9.73], [0.07, 4.37, 9.79], [-1.51, 5.67, 9.65], [-4.38, 5.71, 10.07], [2.73, 4.43, 10.02], [-2.94, 6.97, 9.85], [-0.01, 2.7, 10.86], [-4.13, 5.73, 11.86], [-1.62, 5.71, 11.72], [-2.83, 7.13, 11.88], [2.85, 4.28, 11.88], [-1.59, 8.55, 11.98], [1.58, 2.84, 11.99], [5.62, 5.7, 12.89], [2.85, 4.11, 13.78], [-2.85, 7.29, 13.78], [1.42, 2.85, 13.89], [-1.42, 8.55, 13.89], [0.0, 1.59, 14.01], [0.0, 4.11, 14.01], [-2.85, 5.7, 14.9], [-1.26, 8.55, 15.79], [1.26, 2.85, 15.79], [-0.0, 4.28, 15.91], [0.0, 1.42, 15.91], [-4.44, 5.7, 16.02], [-1.26, 5.7, 16.02], [-2.85, 8.55, 16.92], [-0.0, 1.26, 17.81], [-0.0, 4.44, 17.81], [-1.42, 5.7, 17.92], [-4.28, 5.7, 17.92], [2.85, 4.44, 18.04], [-2.85, 6.96, 18.04], [0.0, 2.85, 18.93], [-4.11, 5.7, 19.82], [-1.59, 5.7, 19.82], [-2.85, 7.12, 19.94], [2.85, 4.28, 19.94], [-1.59, 8.55, 20.05], [1.59, 2.85, 20.05], [-5.7, 5.7, 20.92], [2.85, 4.13, 21.84], [-2.85, 7.28, 21.85], [1.44, 2.86, 21.94], [-1.43, 8.54, 21.92], [0.02, 1.59, 22.06], [-0.0, 4.12, 22.07], [-2.77, 5.69, 22.98], [-1.3, 8.55, 23.84], [1.32, 2.86, 23.83], [-0.01, 4.28, 23.97], [0.09, 1.43, 23.93], [-4.43, 5.63, 24.03], [-1.24, 5.68, 24.18], [2.88, 2.9, 25.08], [0.24, 4.32, 25.91], [1.4, 5.79, 25.87], [0.36, 1.35, 25.88], [1.22, 8.98, 7.43], [-0.11, 9.79, 8.01], [-1.5, 5.04, 7.93], [2.37, 8.6, 8.82], [-0.05, 6.84, 9.73], [0.07, 10.07, 9.79], [4.19, 5.67, 9.65], [1.32, 5.71, 10.07], [-2.97, 4.43, 10.02], [2.76, 6.97, 9.85], [-0.01, 8.4, 10.86], [1.57, 5.73, 11.86], [4.08, 5.71, 11.72], [2.87, 7.13, 11.88], [-2.85, 4.28, 11.88], [-1.59, 2.85, 11.98], [1.58, 8.54, 11.99], [-0.08, 5.7, 12.89], [-2.85, 4.11, 13.78], [2.85, 7.29, 13.78], [1.42, 8.55, 13.89], [-1.42, 2.85, 13.89], [0.0, 7.29, 14.01], [0.0, 9.81, 14.01], [2.85, 5.7, 14.9], [-1.26, 2.85, 15.79], [1.26, 8.55, 15.79], [-0.0, 9.98, 15.91], [-0.0, 7.12, 15.91], [1.26, 5.7, 16.02], [4.44, 5.7, 16.02], [2.85, 8.55, 16.92], [-0.0, 6.96, 17.81], [-0.0, 10.14, 17.81], [4.28, 5.7, 17.92], [1.42, 5.7, 17.92], [-2.85, 4.44, 18.04], [2.85, 6.96, 18.04], [0.0, 8.55, 18.93], [1.59, 5.7, 19.82], [4.11, 5.7, 19.82], [2.85, 7.12, 19.94], [-2.85, 4.28, 19.94], [-1.59, 2.85, 20.05], [1.59, 8.55, 20.05], [-0.0, 5.7, 20.93], [-2.85, 4.11, 21.86], [2.85, 7.29, 21.85], [1.42, 8.55, 21.96], [-1.42, 2.85, 21.95], [-0.02, 7.28, 22.07], [-0.02, 9.81, 22.05], [2.88, 5.71, 22.95], [-1.23, 2.84, 23.88], [1.24, 8.54, 23.86], [-0.04, 9.97, 23.93], [-0.07, 7.13, 23.96], [1.24, 5.74, 24.04], [4.47, 5.76, 24.08], [-2.85, 2.88, 25.1], [-0.05, 10.02, 25.86], [-4.24, 5.43, 25.91], [0.05, 7.07, 26.07], [-0.94, 2.97, 40.57], [-2.08, 5.25, 38.84], [-0.94, 2.98, 36.93], [-2.08, 5.25, 35.01], [-0.94, 2.97, 33.1], [-2.17, 5.22, 31.3], [-1.1, 3.24, 29.31], [-1.48, 5.35, 26.8], [-3.22, 7.53, 40.57], [1.34, 4.11, 38.84], [-3.22, 7.54, 36.93], [1.34, 4.11, 35.01], [-3.22, 7.53, 33.1], [1.39, 4.04, 31.22], [-2.93, 7.48, 29.51], [1.07, 2.83, 27.29], [3.62, 5.25, 40.57], [2.48, 7.53, 38.84], [3.62, 5.26, 36.93], [2.48, 7.53, 35.01], [3.62, 5.25, 33.1], [2.46, 7.49, 31.31], [3.43, 5.2, 29.21], [2.21, 7.86, 27.86], [1.34, 9.81, 40.57], [0.2, 0.69, 38.84], [1.34, 9.82, 36.93], [0.2, 0.69, 35.01], [1.34, 9.81, 33.1], [0.06, 0.81, 30.99], [-4.28, 4.84, 28.87], [4.25, 5.99, 26.33], [0.2, 6.39, 40.57], [-0.94, 8.67, 38.84], [0.2, 6.4, 36.93], [-0.94, 8.67, 35.01], [0.2, 6.39, 33.1], [-0.72, 8.78, 31.06], [0.13, 6.24, 29.46], [-0.9, 8.63, 27.32]], "relaxed_positions_A": [[1.22, 3.28, 7.43], [-0.11, 4.09, 8.01], [4.2, 5.04, 7.93], [2.37, 2.9, 8.82], [-0.05, 1.14, 9.73], [0.07, 4.37, 9.79], [-1.51, 5.67, 9.65], [-4.38, 5.71, 10.07], [2.73, 4.43, 10.02], [-2.94, 6.97, 9.85], [-0.01, 2.7, 10.86], [-4.13, 5.73, 11.86], [-1.62, 5.71, 11.72], [-2.83, 7.13, 11.88], [2.85, 4.28, 11.88], [-1.59, 8.55, 11.98], [1.58, 2.84, 11.99], [5.62, 5.7, 12.89], [2.85, 4.11, 13.78], [-2.85, 7.29, 13.78], [1.42, 2.85, 13.89], [-1.42, 8.55, 13.89], [0.0, 1.59, 14.01], [0.0, 4.11, 14.01], [-2.85, 5.7, 14.9], [-1.26, 8.55, 15.79], [1.26, 2.85, 15.79], [0.0, 4.28, 15.91], [0.0, 1.42, 15.91], [-4.44, 5.7, 16.02], [-1.26, 5.7, 16.02], [-2.85, 8.55, 16.92], [0.0, 1.26, 17.81], [0.0, 4.44, 17.81], [-1.42, 5.7, 17.92], [-4.28, 5.7, 17.92], [2.85, 4.44, 18.04], [-2.85, 6.96, 18.04], [0.0, 2.85, 18.93], [-4.11, 5.7, 19.82], [-1.59, 5.7, 19.82], [-2.85, 7.12, 19.94], [2.85, 4.28, 19.94], [-1.59, 8.55, 20.05], [1.59, 2.85, 20.05], [-5.7, 5.7, 20.95], [2.86, 4.13, 21.84], [-2.85, 7.28, 21.84], [1.44, 2.86, 21.95], [-1.43, 8.55, 21.94], [0.01, 1.59, 22.06], [-0.01, 4.11, 22.07], [-2.77, 5.69, 22.98], [-1.29, 8.56, 23.85], [1.32, 2.87, 23.83], [-0.03, 4.27, 23.97], [0.06, 1.44, 23.95], [-4.42, 5.66, 24.03], [-1.25, 5.67, 24.16], [2.89, 2.98, 25.07], [0.24, 4.33, 25.9], [1.38, 5.79, 25.84], [0.36, 1.37, 25.9], [1.22, 8.98, 7.43], [-0.11, 9.79, 8.01], [-1.5, 5.04, 7.93], [2.37, 8.6, 8.82], [-0.05, 6.84, 9.73], [0.07, 10.07, 9.79], [4.19, 5.67, 9.65], [1.32, 5.71, 10.07], [-2.97, 4.43, 10.02], [2.76, 6.97, 9.85], [-0.01, 8.4, 10.86], [1.57, 5.73, 11.86], [4.08, 5.71, 11.72], [2.87, 7.13, 11.88], [-2.85, 4.28, 11.88], [-1.59, 2.85, 11.98], [1.58, 8.54, 11.99], [-0.08, 5.7, 12.89], [-2.85, 4.11, 13.78], [2.85, 7.29, 13.78], [1.42, 8.55, 13.89], [-1.42, 2.85, 13.89], [0.0, 7.29, 14.01], [0.0, 9.81, 14.01], [2.85, 5.7, 14.9], [-1.26, 2.85, 15.79], [1.26, 8.55, 15.79], [0.0, 9.98, 15.91], [0.0, 7.12, 15.91], [1.26, 5.7, 16.02], [4.44, 5.7, 16.02], [2.85, 8.55, 16.92], [0.0, 6.96, 17.81], [0.0, 10.14, 17.81], [4.28, 5.7, 17.92], [1.42, 5.7, 17.92], [-2.85, 4.44, 18.04], [2.85, 6.96, 18.04], [0.0, 8.55, 18.93], [1.59, 5.7, 19.82], [4.11, 5.7, 19.82], [2.85, 7.12, 19.94], [-2.85, 4.28, 19.94], [-1.59, 2.85, 20.05], [1.59, 8.55, 20.05], [0.0, 5.7, 20.95], [-2.85, 4.11, 21.85], [2.85, 7.28, 21.84], [1.43, 8.54, 21.98], [-1.43, 2.85, 21.97], [-0.02, 7.29, 22.07], [-0.01, 9.81, 22.06], [2.89, 5.71, 22.97], [-1.25, 2.84, 23.88], [1.25, 8.54, 23.87], [-0.03, 9.97, 23.95], [-0.08, 7.12, 23.98], [1.24, 5.73, 24.03], [4.47, 5.75, 24.09], [-2.87, 2.79, 25.15], [0.03, 10.06, 25.87], [-4.25, 5.54, 25.87], [0.02, 7.04, 26.01], [-1.01, 2.91, 40.56], [-2.15, 5.19, 38.83], [-1.0, 2.92, 36.92], [-2.15, 5.19, 35.0], [-1.01, 2.91, 33.09], [-2.26, 5.16, 31.31], [-1.1, 3.21, 29.31], [-1.49, 5.32, 26.83], [-3.29, 7.47, 40.56], [1.27, 4.05, 38.83], [-3.28, 7.48, 36.92], [1.27, 4.05, 35.0], [-3.29, 7.47, 33.09], [1.31, 3.99, 31.23], [-2.96, 7.41, 29.51], [1.14, 2.88, 27.29], [3.55, 5.19, 40.56], [2.41, 7.47, 38.83], [3.56, 5.2, 36.92], [2.41, 7.47, 35.0], [3.55, 5.19, 33.09], [2.41, 7.45, 31.38], [3.38, 5.09, 29.24], [2.23, 7.76, 27.95], [1.27, 9.75, 40.56], [0.13, 0.63, 38.83], [1.28, 9.76, 36.92], [0.13, 0.63, 35.0], [1.27, 9.75, 33.09], [-0.03, 0.77, 30.86], [-4.29, 4.77, 28.83], [4.24, 5.98, 26.41], [0.13, 6.33, 40.56], [-1.01, 8.61, 38.83], [0.14, 6.34, 36.92], [-1.01, 8.61, 35.0], [0.13, 6.33, 33.09], [-0.8, 8.76, 31.09], [0.06, 6.26, 29.52], [-0.84, 8.59, 27.32]], "largest_force_eV_per_A": 0.058}, "notes_on_the_results": {"warnings": ["ZnAl₂O₄'s bare levels, and so the dipole, are those of its partly filled plane, and may be far from a real surface's. So may the line-up, where the crystals hardly bond.", "The joined cell has rearranged, moving an atom of O in ZnAl₂O₄ by 2.8 Å and an atom of Tb in TbHg by 1.9 Å, and another search could end elsewhere.", "Alone, the slab of ZnAl₂O₄ has rearranged, moving an atom of O by 2.9 Å. Its bare levels are that slab's, and the work is measured against it."]}, "run_times": ["structure search with the learned potential PET-MAD and D3 (166 atoms): 517 s on 16 vCPUs (Intel Xeon).", "r²SCAN+rVV10 potentials and edges of a bulk crystal in our DFT code (14 atoms): 7 s on 16 vCPUs (AMD EPYC).", "HSE06 band edges of a bulk crystal in our DFT code (14 atoms): 9 s on 16 vCPUs (AMD EPYC).", "r²SCAN+rVV10 relaxation of a slab in our DFT code, 5 runs (40 to 166 atoms): 78 to 366 s each on 16 vCPUs (AMD EPYC).", "r²SCAN+rVV10 single point of a slab in our DFT code, 5 runs (40 to 166 atoms): 57 to 400 s each on 16 vCPUs (AMD EPYC, Intel Xeon)."]}